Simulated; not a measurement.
{"property": "migration barrier, by several methods", "host": "C", "host_structure": "diamond-cubic", "defect": "interstitial Br", "charge": -1, "unpaired_electrons": 0, "definition": "The highest point of the lowest path that was found on which the guest can travel without end in at least one direction, counted from the defect's lowest form (a form is a relaxed local minimum), at a fixed charge and spin. As for diffusion in equilibrium, the path needn't pass through that form, though a guest that starts there has to get out of it first. The guest may take a host atom's site while that atom stays beside it (within 3.3 Å for the lowest form, unless the path has a lower one, and about 4.7 Å on the way, or 0.3 Å more in the larger cell). It leaves out the energy to form the defect, and any trapping at others. That path is r²SCAN's, for travel in all three dimensions. A rough first look in r²SCAN tried the charges +1 and −1. This one was taken as the lowest of those over part of the gap. It needn't be the stable one at a given Fermi level.", "in_every_method": "The structures are r²SCAN's, in fixed supercells on the host's r²SCAN lattice, and the other methods' values are at those. A method shares the doubts of those that it builds on. There is no zero-point, thermal or spin–orbit term, and the two functionals have no added dispersion term. The values are for supercells with no spin polarisation, and a state with opposite moments on two parts of the defect can be lower. A charged cell has a uniform background, and no correction, which would nearly cancel in a barrier.", "check_against_measurements": "The measured barriers were of guests and vacancies, mostly in silicon, all under 2.1 eV, and none of a halogen. RPA+ and CCSD(T) came no nearer than r²SCAN. The search can miss a lower form or path, which no later method would mend, and a measured barrier can include trapping or be along a harder direction.", "methods": [{"method": "r²SCAN", "program": "dft", "how": "Plane-wave PAW DFT, on the host's r²SCAN lattice, with the supercell fixed and all atoms free. Forms were relaxed from many starts and joined by climbing-image elastic bands, in r²SCAN at 420 eV, in 128 sites with one mean-value k-point. The search then went on from its low forms and hops in 432 sites with the Γ point. In all it took 160 relaxations and 176 bands in r²SCAN. r²SCAN's barrier is from single points on the deciding structures, at 520 eV with one mean-value k-point. Those runs were made earlier, and aren't among the times below.", "known_error": "It missed 20 measured barriers in covalent semiconductors by 0.11 eV on average (at worst 0.75 too low).", "doubts": ["Some of these results are doubtful; see the notes after them."], "barrier_eV": 5.88, "notes_on_the_results": {"doubts": ["r²SCAN's barrier changed by +0.36 eV from the smaller supercell to the larger, so it may not be converged in the cell's size."]}}, {"method": "HSE06", "program": "dft", "how": "r²SCAN's value, plus the change from r²SCAN to HSE06 in self-consistent single points, in 128 sites at 520 eV with one mean-value k-point.", "known_error": "It missed 20 measured barriers in covalent semiconductors by 0.14 eV on average (at worst 0.76 too low).", "doubts": ["Some of these results are doubtful; see the notes after them."], "barrier_eV": 5.71, "notes_on_the_results": {"doubts": ["r²SCAN's value in the smaller cell, where this and the later corrections are taken, differs from the larger cell's by 0.38 eV."]}}, {"method": "RPA+ on r²SCAN's orbitals", "program": "dft", "how": "r²SCAN's value, plus the change from r²SCAN to exact exchange with random-phase correlation and a local short-range correction, evaluated once on r²SCAN's orbitals. That is for the whole cell of 128 sites at 500 eV, without the cores' correlation, at the one k-point (½, ½, 0).", "known_error": "It missed 19 measured barriers in covalent semiconductors by 0.11 eV on average (at worst 0.78 too low). Another k-point moved its change by up to 0.24 eV in a test with a small gap, and by 0.03 or less in four others.", "doubts": ["Some of these results are doubtful; see the notes after them."], "barrier_eV": 5.47, "each_run_with_its_scf": ["17.6 minutes on 32 vCPUs, with 23 GiB", "17.9 minutes on 32 vCPUs, with 23 GiB"], "notes_on_the_results": {"doubts": ["r²SCAN's own value at that k-point differs by 0.74 eV from that with the cell's usual sampling, so the defect's levels disperse or its state differs."]}}, {"method": "RPA+ on HSE06's orbitals", "program": "dft", "how": "HSE06's value, plus the change from HSE06 to exact exchange with random-phase correlation and a local short-range correction, evaluated once on HSE06's orbitals. That is for the whole cell of 128 sites at 500 eV, without the cores' correlation, at the one k-point (½, ½, 0).", "known_error": "It missed 20 measured barriers in covalent semiconductors by 0.11 eV on average (at worst 0.77 too low). Other k-points moved its change by up to 0.05 eV in five hops in Si and Ge.", "doubts": ["Some of these results are doubtful; see the notes after them."], "barrier_eV": 5.6, "each_run_with_its_scf": ["20.2 minutes on 32 vCPUs, with 30 GiB", "19.2 minutes on 32 vCPUs, with 30 GiB"], "notes_on_the_results": {"doubts": ["HSE06's own value at that k-point differs by 0.67 eV from that with the cell's usual sampling, so the defect's levels disperse or its state differs."]}}, {"method": "CCSD(T) embedded in RPA+", "program": "dft", "how": "The value in RPA+ on HSE06's orbitals, plus the change when coupled cluster with singles, doubles and perturbative triples replaces it for 82 electrons on and around 1 Br and 12 C, in the same cell and at the same k-point. It keeps about 8 to 11 virtual natural orbitals for each occupied one, with an MP2 correction for more. The rest of the crystal stays in RPA+.", "known_error": "It missed 20 measured barriers in covalent semiconductors by 0.11 eV on average (at worst 0.73 too low). A larger region or more virtual orbitals moved it by up to 0.03 eV in five simple closed-shell hops.", "barrier_eV": 5.74, "each_run_with_its_scf_and_rpa": ["62.8 minutes on 60 vCPUs, with 50 GiB", "78.7 minutes on 60 vCPUs, with 50 GiB"]}], "warnings_in_those_runs": {"correlation_precision": "With these settings, the correlated method runs partly below double precision."}, "structures": {"about": "r²SCAN's places in the smaller cell, in Å, of the atoms near the change, at the minimum and then at the saddle, where like atoms are paired by nearness. The saddle needn't lie beside the minimum, so the arrows needn't show a single hop, and an atom's periodic image may be nearer to the guest than the place that is shown. A star marks CCSD(T)'s region.", "unit_cell_ang": [[3.56, 0.0, 0.0], [0.0, 3.56, 0.0], [0.0, 0.0, 3.56]], "supercell_ang": [[0.0, 7.12, 7.12], [7.12, 0.0, 7.12], [7.12, 7.12, 0.0]], "atoms": ["Br* 0.00 0.00 0.00 → -0.38 -0.36 -0.72", "C* 1.31 1.34 -0.66 → 0.68 0.70 -0.03", "C* 0.58 1.82 1.48 → 0.42 0.44 1.23", "C* 1.47 1.83 0.56 → 1.60 1.62 -0.47", "C* -0.66 1.35 1.33 → -0.32 1.55 1.74", "C* 0.87 2.60 2.56 → 0.62 2.44 2.47", "C* 2.56 2.60 0.86 → 2.39 2.41 0.59", "C* 1.62 -0.35 1.64 → 1.53 -0.30 1.74", "C* 2.42 0.61 -1.25 → 2.48 0.67 -1.23", "C* 0.57 2.43 -1.28 → 0.65 2.50 -1.23", "C* 0.76 -1.24 -1.29 → 0.92 -1.42 -1.36", "C* -1.26 0.76 -1.26 → -1.44 0.95 -1.36", "C* -1.29 -1.24 0.76 → -0.99 -0.97 0.92", "C 1.68 3.52 1.68 → 1.51 3.30 1.51", "C 0.66 -1.13 2.44 → 0.67 -1.19 2.56", "C -1.25 0.61 2.42 → -1.21 0.70 2.56", "C -1.28 2.43 0.57 → -1.13 2.41 0.66", "C 1.61 1.57 3.38 → 1.52 1.55 3.34", "C 3.38 1.57 1.61 → 3.27 1.53 1.51", "C 1.57 -0.28 -2.12 → 1.61 -0.29 -2.11", "C -0.32 1.58 -2.13 → -0.31 1.63 -2.11", "C -0.24 -2.03 -2.05 → -0.18 -2.12 -2.12", "C -2.04 -0.24 -2.04 → -2.14 -0.15 -2.12", "C 2.46 0.63 2.46 → 2.42 0.64 2.47", "C 3.31 1.54 -2.05 → 3.34 1.55 -2.07", "C 1.51 3.33 -2.06 → 1.52 3.36 -2.07", "C -0.26 -0.22 3.29 → -0.27 -0.25 3.39", "C -2.05 -2.03 -0.23 → -2.06 -2.03 -0.28", "C 3.31 3.33 -0.22 → 3.30 3.32 -0.26", "C -0.26 3.30 -0.26 → -0.24 3.31 -0.25", "C -1.14 -1.13 -2.93 → -1.14 -1.11 -2.94", "C 0.62 0.65 -2.97 → 0.62 0.65 -2.94", "C 3.29 -0.22 -0.25 → 3.29 -0.21 -0.25", "C -0.23 3.33 3.31 → -0.25 3.32 3.31", "C 0.67 4.23 0.67 → 0.63 4.21 0.64", "C -0.27 -2.03 1.56 → -0.20 -2.01 1.60", "C -2.12 -0.28 1.57 → -2.03 -0.18 1.60", "C 2.43 -1.13 0.66 → 2.39 -1.10 0.66", "C 1.55 -2.03 -0.27 → 1.59 -2.07 -0.26", "C -2.13 1.58 -0.32 → -2.09 1.62 -0.26", "C -1.14 -2.90 -1.14 → -1.13 -2.90 -1.15", "C -2.93 -1.13 -1.13 → -2.93 -1.10 -1.15", "C 2.41 2.44 -2.94 → 2.42 2.45 -2.94", "C 4.19 2.43 -1.13 → 4.20 2.44 -1.15", "C 2.40 4.20 -1.13 → 2.42 4.23 -1.15", "C 0.64 0.68 4.20 → 0.63 0.66 4.24", "C 4.19 0.68 0.64 → 4.18 0.66 0.64", "C 0.63 -2.89 0.63 → 0.65 -2.90 0.65", "C -2.06 3.33 1.51 → -2.03 3.33 1.53", "C -2.97 0.65 0.62 → -2.92 0.67 0.65", "C -1.13 4.20 2.40 → -1.14 4.21 2.42", "C -0.26 -0.24 -3.83 → -0.26 -0.23 -3.83", "C 1.52 1.55 -3.83 → 1.52 1.55 -3.82", "C -2.06 1.54 3.31 → -2.07 1.56 3.37", "C -1.14 2.43 4.19 → -1.15 2.45 4.22"]}, "run_times": ["r²SCAN single point, in the DFT code, 2 runs (129 atoms): 8 to 9 s each on 16 vCPUs (AMD EPYC).", "HSE06 single point, in the DFT code, 2 runs (129 atoms): 28 to 30 s each on 16 vCPUs (AMD EPYC).", "RPA+ single point on r²SCAN's orbitals, in the DFT code, 2 runs (129 atoms): 1,059 to 1,078 s each on 32 vCPUs (AMD EPYC).", "RPA+ single point on HSE06's orbitals, in the DFT code, 2 runs (129 atoms): 1,156 to 1,215 s each on 32 vCPUs (AMD EPYC).", "CCSD(T) within RPA+ single point on HSE06's orbitals, in the DFT code, 2 runs (129 atoms): 3,769 to 4,725 s each on 60 vCPUs (Intel Xeon)."]}